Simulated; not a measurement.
{"series": "Mg clusters on Al(111)", "what_changes": "the number of atoms", "about": "These values are gathered from the members' own records, and the series may have further members that aren't given here. A pair of members is compared in the methods that have both. The methods disagree on it if two put it in opposite orders, each by more than any stated margin, and it's otherwise too close to tell if one is within that margin. Signs are counted likewise. A percentage is null where the mean size is within the margin. Agreement between methods doesn't show that they're right.", "quantities": [{"quantity": "heaped less flat, for the whole cluster (positive if flat is lower), in eV", "methods_and_checks": ["Slab DFT in our DFT code, on the lowest flat and heaped clusters that a search with learned potentials and DFT found. Each semilocal method relaxed those, and any hybrid's or VASP's values are single points. A positive binding is a gain. One that breaks or much stretches a bond of the slab counts as reacted, and is used only where no other was found, or where most clusters react. A cluster is heaped if an atom sits on top of others, or stands over 1.2 Å above one and clearly further from the slab, so an upright one counts. Any other is called flat, and can be tilted, puckered or even three-dimensional. Either may be a saddle. This method missed our own marks against measurements. In r²SCAN+rVV10, dimers' binding on metals had a median error of 47% (0.09 eV; always guessing the measured median gives 34%), too strong in 6 of 14, with the right sign in 10 of 11 changes over 0.1 eV. Lone atoms' binding, nearly all on metals, had a median error of 26% (0.53 eV; always guessing the measured median gives 15%), too strong in 21 of 26, with the right sign in 48 of 62 changes over 0.1 eV. Whether the flat cluster of six is the lower gave the observed wetting in 50 of 59 pairs, and wrongly said 'wets' in 9 and 'does not wet' in 0, while guessing that metals alone are wetted gets 50. No nitride, silica or passivated face was among these. The search can miss a form's lowest cluster, and the slab, its mesh or a sheet's cell can be too small. A search of twice the effort from another seed, on 25 random pairs whose surface mostly stays intact, ended over 0.1 eV lower for 8 of 129 structures and as much higher for 1 (by at most 1.2 eV, or 11% of that one's binding against free atoms). It found 6 forms that the first hadn't, and missed 3. With a denser mesh (and a metal one layer thicker) or a wider sheet, the binding per atom of 12 clusters of four against free atoms moved by at most 0.09 eV (2%). Heaped less flat moved by at most 0.11 eV (10% of its mean size), but for one case whose new search missed the lowest heap, by 2.0 eV."], "members": [{"member": "2 atoms", "r²SCAN+rVV10": 0.98, "RPBE": 0.75, "PBEsol": 1.0}, {"member": "4 atoms", "note": "Its own record lists doubts.", "r²SCAN+rVV10": 0.85, "RPBE": 0.63, "PBEsol": 0.82}, {"member": "5 atoms", "r²SCAN+rVV10": 0.43, "RPBE": 0.3, "PBEsol": 0.43}, {"member": "6 atoms", "r²SCAN+rVV10": 0.23, "RPBE": 0.17, "PBEsol": 0.24}], "agreement": {"margin": 0.05, "all methods": {"on_each_member's_sign": {"agree": 4, "disagree": 0}, "on_each_pair's_order": {"agree": 6, "disagree": 0}}, "RPBE against r²SCAN+rVV10": {"on_each_member's_sign": {"agree": 4, "disagree": 0}, "on_each_pair's_order": {"agree": 6, "disagree": 0}, "mean_difference": -0.16, "mean_absolute_difference_as_percent_of_the_mean_size": 25.7, "mean_absolute_difference_in_changes_between_members_as_percent_of_their_mean_size": 22.5}, "PBEsol against r²SCAN+rVV10": {"on_each_member's_sign": {"agree": 4, "disagree": 0}, "on_each_pair's_order": {"agree": 6, "disagree": 0}, "mean_difference": 0.0, "mean_absolute_difference_as_percent_of_the_mean_size": 2.4, "mean_absolute_difference_in_changes_between_members_as_percent_of_their_mean_size": 6.0}}}, {"quantity": "binding of the last atom, against a lone adatom, in eV", "methods_and_checks": ["Slab DFT in our DFT code, on the lowest flat and heaped clusters that a search with learned potentials and DFT found. Each semilocal method relaxed those, and any hybrid's or VASP's values are single points. A positive binding is a gain. One that breaks or much stretches a bond of the slab counts as reacted, and is used only where no other was found, or where most clusters react. A cluster is heaped if an atom sits on top of others, or stands over 1.2 Å above one and clearly further from the slab, so an upright one counts. Any other is called flat, and can be tilted, puckered or even three-dimensional. Either may be a saddle. This method missed our own marks against measurements. In r²SCAN+rVV10, dimers' binding on metals had a median error of 47% (0.09 eV; always guessing the measured median gives 34%), too strong in 6 of 14, with the right sign in 10 of 11 changes over 0.1 eV. Lone atoms' binding, nearly all on metals, had a median error of 26% (0.53 eV; always guessing the measured median gives 15%), too strong in 21 of 26, with the right sign in 48 of 62 changes over 0.1 eV. Whether the flat cluster of six is the lower gave the observed wetting in 50 of 59 pairs, and wrongly said 'wets' in 9 and 'does not wet' in 0, while guessing that metals alone are wetted gets 50. No nitride, silica or passivated face was among these. The search can miss a form's lowest cluster, and the slab, its mesh or a sheet's cell can be too small. A search of twice the effort from another seed, on 25 random pairs whose surface mostly stays intact, ended over 0.1 eV lower for 8 of 129 structures and as much higher for 1 (by at most 1.2 eV, or 11% of that one's binding against free atoms). It found 6 forms that the first hadn't, and missed 3. With a denser mesh (and a metal one layer thicker) or a wider sheet, the binding per atom of 12 clusters of four against free atoms moved by at most 0.09 eV (2%). Heaped less flat moved by at most 0.11 eV (10% of its mean size), but for one case whose new search missed the lowest heap, by 2.0 eV."], "members": [{"member": "2 atoms", "r²SCAN+rVV10": 0.27, "RPBE": 0.28, "PBEsol": 0.28}, {"member": "3 atoms", "note": "Its heaped form is an upright chain, and not a compact mound. Its own record lists doubts.", "r²SCAN+rVV10": 0.48, "RPBE": 0.39, "PBEsol": 0.42}, {"member": "4 atoms", "note": "Its own record lists doubts.", "r²SCAN+rVV10": 0.45, "RPBE": 0.43, "PBEsol": 0.45}, {"member": "5 atoms", "r²SCAN+rVV10": 0.43, "RPBE": 0.41, "PBEsol": 0.42}, {"member": "6 atoms", "r²SCAN+rVV10": 0.46, "RPBE": 0.39, "PBEsol": 0.42}], "agreement": {"margin": 0.05, "all methods": {"on_each_member's_sign": {"agree": 5, "disagree": 0}, "on_each_pair's_order": {"agree": 4, "disagree": 0, "too_close_to_tell": 6}}, "RPBE against r²SCAN+rVV10": {"on_each_member's_sign": {"agree": 5, "disagree": 0}, "on_each_pair's_order": {"agree": 4, "disagree": 0, "too_close_to_tell": 6}, "mean_difference": -0.038, "mean_absolute_difference_as_percent_of_the_mean_size": 10.0, "mean_absolute_difference_in_changes_between_members_as_percent_of_their_mean_size": 55.6}, "PBEsol against r²SCAN+rVV10": {"on_each_member's_sign": {"agree": 5, "disagree": 0}, "on_each_pair's_order": {"agree": 4, "disagree": 0, "too_close_to_tell": 6}, "mean_difference": -0.02, "mean_absolute_difference_as_percent_of_the_mean_size": 5.7, "mean_absolute_difference_in_changes_between_members_as_percent_of_their_mean_size": 40.0}}}, {"quantity": "energy per atom over the bulk metal, in eV", "methods_and_checks": ["Slab DFT in our DFT code, on the lowest flat and heaped clusters that a search with learned potentials and DFT found. Each semilocal method relaxed those, and any hybrid's or VASP's values are single points. A positive binding is a gain. One that breaks or much stretches a bond of the slab counts as reacted, and is used only where no other was found, or where most clusters react. A cluster is heaped if an atom sits on top of others, or stands over 1.2 Å above one and clearly further from the slab, so an upright one counts. Any other is called flat, and can be tilted, puckered or even three-dimensional. Either may be a saddle. This method missed our own marks against measurements. In r²SCAN+rVV10, dimers' binding on metals had a median error of 47% (0.09 eV; always guessing the measured median gives 34%), too strong in 6 of 14, with the right sign in 10 of 11 changes over 0.1 eV. Lone atoms' binding, nearly all on metals, had a median error of 26% (0.53 eV; always guessing the measured median gives 15%), too strong in 21 of 26, with the right sign in 48 of 62 changes over 0.1 eV. Whether the flat cluster of six is the lower gave the observed wetting in 50 of 59 pairs, and wrongly said 'wets' in 9 and 'does not wet' in 0, while guessing that metals alone are wetted gets 50. No nitride, silica or passivated face was among these. The search can miss a form's lowest cluster, and the slab, its mesh or a sheet's cell can be too small. A search of twice the effort from another seed, on 25 random pairs whose surface mostly stays intact, ended over 0.1 eV lower for 8 of 129 structures and as much higher for 1 (by at most 1.2 eV, or 11% of that one's binding against free atoms). It found 6 forms that the first hadn't, and missed 3. With a denser mesh (and a metal one layer thicker) or a wider sheet, the binding per atom of 12 clusters of four against free atoms moved by at most 0.09 eV (2%). Heaped less flat moved by at most 0.11 eV (10% of its mean size), but for one case whose new search missed the lowest heap, by 2.0 eV."], "members": [{"member": "2 atoms", "r²SCAN+rVV10": 0.45, "RPBE": 0.39, "PBEsol": 0.38}, {"member": "3 atoms", "note": "Its heaped form is an upright chain, and not a compact mound. Its own record lists doubts.", "r²SCAN+rVV10": 0.33, "RPBE": 0.3, "PBEsol": 0.29}, {"member": "4 atoms", "note": "Its own record lists doubts.", "r²SCAN+rVV10": 0.28, "RPBE": 0.25, "PBEsol": 0.23}, {"member": "5 atoms", "r²SCAN+rVV10": 0.26, "RPBE": 0.23, "PBEsol": 0.21}, {"member": "6 atoms", "r²SCAN+rVV10": 0.23, "RPBE": 0.21, "PBEsol": 0.19}], "agreement": {"margin": 0.04, "all methods": {"on_each_member's_sign": {"agree": 5, "disagree": 0}, "on_each_pair's_order": {"agree": 7, "disagree": 0, "too_close_to_tell": 3}}, "RPBE against r²SCAN+rVV10": {"on_each_member's_sign": {"agree": 5, "disagree": 0}, "on_each_pair's_order": {"agree": 7, "disagree": 0, "too_close_to_tell": 3}, "mean_difference": -0.034, "mean_absolute_difference_as_percent_of_the_mean_size": 11.0, "mean_absolute_difference_in_changes_between_members_as_percent_of_their_mean_size": 15.7}, "PBEsol against r²SCAN+rVV10": {"on_each_member's_sign": {"agree": 5, "disagree": 0}, "on_each_pair's_order": {"agree": 7, "disagree": 0, "too_close_to_tell": 3}, "mean_difference": -0.05, "mean_absolute_difference_as_percent_of_the_mean_size": 16.1, "mean_absolute_difference_in_changes_between_members_as_percent_of_their_mean_size": 13.7}}}]}